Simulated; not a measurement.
{"formula": "Nb12MoO33", "space_group": "P1", "property": "band gap", "method": {"name": "HSE06, without phonons or spin–orbit coupling, but for the values that name the coupling", "program": "dft", "known_error": "In our tests on 25 oxides of early transition metals to which it gave 2 to 4 eV, HSE06 missed the measured gap, mostly an edge of absorption, by 0.4 eV on average, and was usually too wide."}, "notes": ["Coordinates of k are in the reciprocal axes of the conventional cell."], "structure": {"cell": {"a": 3.822, "b": 11.373, "c": 15.068, "alpha": 83.55, "beta": 82.77, "gamma": 80.34}, "sites": [["Nb", "1a", 0, 0, 0], ["Nb", "1a", 0.0145, 0.2375, 0.6678], ["Nb", "1a", 0.0901, 0.4723, 0.3324], ["Nb", "1a", 0.1669, 0.9077, 0.7603], ["Nb", "1a", 0.2147, 0.1429, 0.4242], ["Nb", "1a", 0.3398, 0.8138, 0.5188], ["Nb", "1a", 0.6001, 0.7538, 0.0548], ["Nb", "1a", 0.7091, 0.4247, 0.1494], ["Nb", "1a", 0.7624, 0.66, 0.8134], ["Nb", "1a", 0.8244, 0.0953, 0.2413], ["Nb", "1a", 0.9137, 0.3302, 0.9059], ["Nb", "1a", 0.9329, 0.5676, 0.5737], ["Mo", "1a", 0.2133, 0.7838, 0.2868], ["O", "1a", 0.0124, 0.5293, 0.4425], ["O", "1a", 0.0357, 0.6541, 0.2727], ["O", "1a", 0.0713, 0.8041, 0.0556], ["O", "1a", 0.0872, 0.9426, 0.883], ["O", "1a", 0.1118, 0.063, 0.7119], ["O", "1a", 0.1369, 0.1846, 0.5365], ["O", "1a", 0.1607, 0.3093, 0.3679], ["O", "1a", 0.186, 0.4379, 0.1839], ["O", "1a", 0.2427, 0.7079, 0.8065], ["O", "1a", 0.2588, 0.8481, 0.6356], ["O", "1a", 0.2863, 0.9663, 0.4627], ["O", "1a", 0.3126, 0.0914, 0.2777], ["O", "1a", 0.3799, 0.3329, 0.918], ["O", "1a", 0.417, 0.6125, 0.5575], ["O", "1a", 0.4318, 0.7525, 0.3849], ["O", "1a", 0.4981, 0.8151, 0.1888], ["O", "1a", 0.5147, 0.9551, 0.0162], ["O", "1a", 0.5484, 0.2347, 0.6557], ["O", "1a", 0.6109, 0.4762, 0.2959], ["O", "1a", 0.6429, 0.6013, 0.1109], ["O", "1a", 0.6713, 0.7195, 0.938], ["O", "1a", 0.6868, 0.8597, 0.7672], ["O", "1a", 0.7386, 0.1297, 0.3897], ["O", "1a", 0.7663, 0.2583, 0.2058], ["O", "1a", 0.7888, 0.383, 0.0371], ["O", "1a", 0.8172, 0.5047, 0.8618], ["O", "1a", 0.8427, 0.625, 0.6906], ["O", "1a", 0.8617, 0.7635, 0.518], ["O", "1a", 0.8921, 0.9135, 0.3009], ["O", "1a", 0.9134, 0.0383, 0.1312], ["O", "1a", 0.9413, 0.1583, 0.9605], ["O", "1a", 0.9638, 0.2838, 0.7869], ["O", "1a", 0.9897, 0.4093, 0.6131]], "relaxed_in": "r²SCAN", "starting_structure": "a guess, made by putting other elements into another crystal's structure, and relaxing or resizing it with learned potentials"}, "values": {"band_gap_eV": 3.43, "gap_type": "indirect", "valence_top_at": "zone-boundary point k = (0.5, 0, 0)", "conduction_bottom_at": "Γ", "least_direct_gap_eV": 3.57, "least_direct_gap_at": "Γ", "band_gap_with_spin_orbit_eV": 3.43}, "ground_state": {"method": "r²SCAN", "program": "dft", "energy_above_hull_meV_per_atom": 0, "band_gap_eV": 2.49, "magnetic_order": "none"}, "notes_on_the_results": {"notes": ["Spin–orbit coupling doesn't change the gap in r²SCAN on this structure, and so is taken not to change HSE06's."]}, "run_times": {"this_property": ["HSE06 single point with band energies (46 atoms, 20 k-points, bands at 7 k-points): 2.5 min on 32 vCPUs (AMD EPYC).", "r²SCAN+SOC single point with band energies (46 atoms, 16 k-points, with a search for the band edges over many further k-points): 4.9 min on 16 vCPUs (AMD EPYC).", "Together these used 2.6 vCPU-hours.", "Of these, the runs added for a study of the band edges with spin–orbit coupling (methods run: r²SCAN+SOC) used 78 vCPU-minutes.", "A calculation may also rest on runs that weren't added for it."]}}